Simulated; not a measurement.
{"formula": "Y2InSi2", "space_group": "Pbam", "property": "plasma frequency and Fermi velocity", "method": {"name": "r²SCAN", "program": "The DFT code and BoltzTraP2 26.3.1", "known_error": "In our tests on 28 metals, its plasma frequencies missed the measured ones by 13% in the median and were mostly too high, most of all in the magnets Fe and FeSn, at 1.7 and 2.6 times the measured."}, "notes": ["BoltzTraP2 interpolated the bands from 4095 irreducible k-points. The sums over the Fermi surface are at 300 K, without spin–orbit coupling. The plasma frequency is Drude's, unscreened. All electrons are taken to have one mean free path λ, which isn't calculated. Correlations that make electrons heavier are left out."], "caution": "The crystal's structure or ground state is in some doubt; see the notes after the results.", "values": {"plasma_frequency_eV": 2.97, "rms_fermi_velocity_1e5_m_per_s": 4.97, "resistivity_times_mean_free_path_1e-16_ohm_m2": 28.8, "lowest_plasma_frequency_eV": 2.74, "highest_plasma_frequency_eV": 3.28, "resistivity_times_mean_free_path_along_best_axis_1e-16_ohm_m2": 21.5, "resistivity_times_mean_free_path_along_worst_axis_1e-16_ohm_m2": 35.9}, "structure": {"cell": {"a": 7.348, "b": 14.257, "c": 4.2}, "sites": [["Y", "4g", 0.1041, 0.2187, 0], ["Y", "4g", 0.2415, 0.9649, 0], ["In", "4h", 0.0631, 0.6184, 0.5], ["Si", "4h", 0.0547, 0.0776, 0.5], ["Si", "4h", 0.1864, 0.8128, 0.5]], "relaxed_in": "r²SCAN", "starting_structure": "a guess, made by putting other elements into another crystal's structure, and relaxing or resizing it with learned potentials"}, "ground_state": {"method": "r²SCAN", "program": "dft", "energy_above_hull_meV_per_atom": 12, "magnetic_order": "none"}, "notes_on_the_results": {"notes": ["The plasma frequency is 3.28 eV along c, 2.87 along b and 2.74 along a, with a root mean square of 2.97. On their own k-mesh, these sums have 0.30 states per eV and atom at the Fermi level.", "The resistivity times λ is 21.5 × 10⁻¹⁶ Ω m² along c, 33.8 along b and 35.9 along a, with a harmonic mean of 28.8.", "The remaining notes are on the crystal's structure and ground state.", "Learned potentials relaxed some other structures of this formula and put them higher, and DFT didn't calculate them, so one may still be lower."]}, "run_times": {"this_property": ["r²SCAN single point with band energies, 14 runs (20 atoms, 96 k-points): from 14 s (bands at 45 k-points) to 98 s (bands at 1,365 k-points) on 16 vCPUs, summing to 11 min.", "BoltzTraP2, band interpolation and Boltzmann transport, 5 runs (20 atoms, 7 bands): from 3 s (45 irreducible k-points) to 12 s (1,520 irreducible k-points) on 4 vCPUs (AMD EPYC), summing to 27 s.", "BoltzTraP2, band interpolation and Boltzmann transport (20 atoms, 7 bands, 4,095 irreducible k-points): 57 s on 32 vCPUs (AMD EPYC).", "Together these used 3.5 vCPU-hours."]}}